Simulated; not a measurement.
{"property": "nucleation of a metal on a surface: a small cluster, flat against heaped", "metal": "Ta", "atoms": 4, "substrate": "bare cubic TaN(100), distorted", "series": ["Ta clusters on bare cubic TaN(100), distorted, by the number of atoms", "Clusters of 4 atoms on bare cubic TaN(100), distorted, by the metal", "Clusters of 4 Ta atoms, by the substrate"], "slab": "The slab was cut from the bulk crystal, with 3 atomic layers. The lowest is held at the bulk's places. Its cell has 96 atoms. Real cubic TaN has vacancies. This perfect, thin slab distorts, which in r²SCAN+rVV10 lifts one top N in four and lowers the energy by about 0.17 eV for each top Ta. That pattern is this cell's, not a measured one, and another functional or an adsorbate can change it. ", "method": "Plane-wave PAW DFT, with a dipole correction, a 3×3 k-mesh and 0.15 eV of Gaussian smearing, from which the energies are extrapolated to none. PBEsol (cutoff 510 eV) chose the structures. r²SCAN+rVV10 (510 eV) and RPBE (510 eV) relaxed those again wherever they give a value, with no wider search. All are on r²SCAN+rVV10's lattice. In the DFT code each final energy had a search for lower electronic states with collinear spins, which doesn't try every magnetic order. There is no spin–orbit, zero-point or thermal term, and no vibrations were calculated. The free atom is in each method's lowest state, which needn't be the real atom's.", "search": "The learned potentials PET-MAD-S v1.6.0 and PET-OMat-S v1.0.0 (with D3) and a third one relaxed 450 random, grown and altered starts, and any that split or came within 4.3 Å of its periodic image was dropped. PBEsol at 450 eV on a 2×2 k-mesh shifted off Γ began to relax 21 of their low structures, and went on with 8, of which 4 had the full settings. A potential also chose some of the relaxations' steps, but every structure here ends on DFT's own forces (at most 0.06 eV/Å, or 0.08 in the other relaxed methods).", "definitions": "A cluster is heaped if an atom sits on top of others, or stands over 1.2 Å above one and clearly further from the slab, so an upright one counts. Any other is called flat, and can be tilted, puckered or even three-dimensional. Either may be a saddle. One under which a bond of the slab has parted counts apart, as reacted. Reactions, alloying and defects weren't searched for. But for their difference, the energies are of the lower of flat and heaped, and a positive binding is a gain.", "known_errors": "This method missed our own marks against measurements. In r²SCAN+rVV10, dimers' binding on metals had a median error of 47% (0.09 eV; always guessing the measured median gives 34%), too strong in 6 of 14, with the right sign in 10 of 11 changes over 0.1 eV. Lone atoms' binding, nearly all on metals, had a median error of 26% (0.53 eV; always guessing the measured median gives 15%), too strong in 21 of 26, with the right sign in 48 of 62 changes over 0.1 eV. Whether the flat cluster of six is the lower gave the observed wetting in 50 of 59 pairs, and wrongly said 'wets' in 9 and 'does not wet' in 0, while guessing that metals alone are wetted gets 50. No nitride, silica or passivated face was among these. A search of twice the effort from another seed, on 25 random pairs of this sort, ended over 0.1 eV lower for 8 of 129 structures and as much higher for 1 (by at most 1.2 eV, or 11% of that one's binding against free atoms). It found 6 forms that the first hadn't, and missed 3. With a denser mesh (and a metal one layer thicker) or a wider sheet, the binding per atom of 12 clusters of four against free atoms moved by at most 0.09 eV (2%). Heaped less flat moved by at most 0.11 eV (10% of its mean size), but for one case whose new search missed the lowest heap, by 2.0 eV.", "doubts": ["Some of these results are doubtful; see the notes after them."], "energies_eV": {"heaped less flat, for the whole cluster (positive if flat is lower)": {"PBEsol": 2.99, "r²SCAN+rVV10": 2.61}, "binding per atom, against lone adatoms": {"PBEsol": 1.75, "r²SCAN+rVV10": 1.69}, "binding of the last atom, against a lone adatom": {"PBEsol": 3.07, "r²SCAN+rVV10": 3.07}, "energy per atom over the bulk metal": {"PBEsol": 1.44, "r²SCAN+rVV10": 1.52}, "binding per atom, against free atoms": {"PBEsol": 7.49, "r²SCAN+rVV10": 6.79}, "binding against two clusters, of 2 and 2 atoms": {"PBEsol": 2.79, "r²SCAN+rVV10": 3.1}}, "agreement_on_the_sign": {"heaped less flat, for the whole cluster (positive if flat is lower)": "all 2 methods agree", "binding per atom, against lone adatoms": "all 2 methods agree"}, "changes_of_form": ["In RPBE the flat cluster reacted with the surface."], "reacted_over_the_lowest_intact_in_PBEsol_eV": -0.57, "structures_in_PBEsol": {"surface_cell_ang": [[12.41, 0.0], [0.0, 12.41]], "flat": {"shape": "planar", "raised_atoms": 0, "distances_between_neighbours_ang": [2.62, 2.63, 2.64, 2.65, 3.2], "each_atom's_nearest_in_the_slab_ang": ["N 2.01", "N 2.10", "N 2.01", "N 2.10"], "heights_over_the_clean_slab's_highest_atom_but_H_ang": [1.61, 1.73, 1.6, 1.77], "largest_move_of_a_slab_atom_but_H_ang": 0.41, "bader_charge_e": 1.09, "atoms'_Hirshfeld_moments_muB": [0.0, 0.0, 0.0, 0.0], "moment_of_the_cell_muB": 0.0, "work_function_eV": 3.57, "binding_within_the_cluster_lifted_off_and_frozen_eV": 15.69, "binding_of_that_frozen_cluster_to_the_slab_eV": 14.26, "distance_to_its_periodic_image_ang": 9.8, "atoms_from_its_middle_ang": ["Ta 1.46 1.50 -0.07", "Ta 1.14 -1.13 0.05", "Ta -1.47 -1.48 -0.08", "Ta -1.13 1.12 0.09"], "nearest_slab_atoms_ang": ["N 1.53 1.64 -2.07", "N -1.62 -1.52 -2.08", "N 1.59 -1.55 -1.95", "N -1.59 1.60 -1.90", "Ta 0.00 0.02 -2.06", "Ta -0.02 -3.17 -1.96", "Ta 3.22 0.08 -1.98", "Ta -0.09 3.28 -1.99", "Ta -3.26 0.10 -1.99", "Ta 3.20 3.16 -2.02", "Ta -3.21 -3.16 -2.03"]}, "heaped": {"shape": "three-dimensional", "raised_atoms": 1, "distances_between_neighbours_ang": [2.58, 2.58, 2.6, 2.65, 2.71, 2.91], "each_atom's_nearest_in_the_slab_ang": ["N 2.08", "N 2.04", "N 2.14", "Ta 4.41"], "heights_over_the_clean_slab's_highest_atom_but_H_ang": [2.17, 1.65, 1.76, 3.99], "largest_move_of_a_slab_atom_but_H_ang": 0.43, "bader_charge_e": 0.97, "atoms'_Hirshfeld_moments_muB": [0.2, 0.2, 0.2, 1.4], "moment_of_the_cell_muB": 2.1, "work_function_eV": 3.5, "binding_within_the_cluster_lifted_off_and_frozen_eV": 18.57, "binding_of_that_frozen_cluster_to_the_slab_eV": 8.39, "distance_to_its_periodic_image_ang": 9.9, "atoms_from_its_middle_ang": ["Ta 1.54 0.60 -0.23", "Ta -0.96 1.01 -0.74", "Ta -0.42 -1.51 -0.63", "Ta -0.17 -0.11 1.60"], "nearest_slab_atoms_ang": ["N -0.85 1.18 -2.77", "N 2.50 1.16 -1.98", "N -0.76 -2.02 -2.69", "Ta 0.93 -0.41 -2.66", "Ta -2.49 -0.55 -2.69", "Ta -2.46 2.83 -2.75", "Ta 0.93 2.60 -2.62", "Ta 0.88 -3.66 -2.73"]}, "reacted": {"shape": "planar", "distances_between_neighbours_ang": [2.61, 2.62, 2.64, 2.64, 3.02], "each_atom's_nearest_in_the_slab_ang": ["N 2.01", "N 2.01", "N 2.09", "N 2.02"], "heights_over_the_clean_slab's_highest_atom_but_H_ang": [2.03, 1.64, 1.74, 1.63], "slab_bonds_parted": {"N–Ta": 2}, "largest_move_of_a_slab_atom_but_H_ang": 1.41, "bader_charge_e": 1.15, "atoms'_Hirshfeld_moments_muB": [0.0, 0.0, 0.0, 0.0], "moment_of_the_cell_muB": 0.0, "work_function_eV": 3.56, "distance_to_its_periodic_image_ang": 9.8, "atoms_from_its_middle_ang": ["Ta -1.06 1.03 0.27", "Ta 1.46 1.55 -0.12", "Ta 1.10 -1.06 -0.02", "Ta -1.50 -1.52 -0.13"], "nearest_slab_atoms_ang": ["N -2.25 2.24 -0.80", "N 1.42 1.77 -2.12", "N -1.72 -1.43 -2.13", "N 1.51 -1.45 -2.04", "Ta -0.09 0.10 -2.20", "Ta -0.08 -3.11 -2.04", "Ta 3.15 0.17 -2.07", "Ta -2.99 0.44 -1.86", "Ta -0.48 2.98 -1.85", "Ta -3.37 -3.00 -2.10", "Ta 3.08 3.30 -2.12"]}}, "lone_adatom": {"binding_against_the_free_atom_eV": {"PBEsol": 5.74, "r²SCAN+rVV10": 5.09, "RPBE": 4.32}, "in_PBEsol": {"each_atom's_nearest_in_the_slab_ang": ["N 1.94"], "heights_over_the_clean_slab's_highest_atom_but_H_ang": [1.5], "largest_move_of_a_slab_atom_but_H_ang": 0.44, "bader_charge_e": 0.28, "atoms'_Hirshfeld_moments_muB": [0.0], "moment_of_the_cell_muB": 0.0, "work_function_eV": 3.25}}, "free_atom's_unpaired_electrons": {"PBEsol": 3.0, "r²SCAN+rVV10": 3.0, "RPBE": 3.0}, "bulk_metal_cohesive_energy_eV": {"PBEsol": 8.93, "r²SCAN+rVV10": 8.3, "RPBE": 7.48}, "clean_slab_in_PBEsol": {"work_function_eV": 3.39}, "other_runs": "Those of the lone adatom, the clean slab and the other references are in this pair's record of two atoms, and each smaller cluster's in its own.", "notes_on_the_results": {"doubts": ["With 1, 2, 3 and 4 Ta a reacted structure lies lower in PBEsol, so the intact ones that the energies use are only metastable.", "The program questioned the state or energy of the flat cluster of 3 in r²SCAN+rVV10 (unconfirmed_state).", "The clean slab is magnetic in r²SCAN+rVV10, which may be an artefact, and the energies there include whatever of that magnetism the metal quenches."]}, "run_times": ["relaxations with a learned potential, and not DFT, 5 runs (100 atoms): 1 to 24 s each on one shared H100.", "search for a cluster's structures on the learned potential PET-MAD-S v1.6.0 (100 atoms): 842 s on 8 vCPUs (AMD EPYC).", "search for a cluster's structures on the learned potential PET-OMat-S v1.0.0 (100 atoms): 425 s on 8 vCPUs (Intel Xeon).", "PBEsol points of a first look at a cluster, in the DFT code, 9 runs (100 atoms): 150 to 214 s each on 8 vCPUs (AMD EPYC).", "PBEsol points of a first look at a cluster (first steps chosen on PET-MAD-S v1.6.0, corrected to them), in the DFT code, 8 runs (100 atoms): 151 to 248 s each on 8 vCPUs (AMD EPYC).", "PBEsol points of a first look at a cluster (first steps chosen on PET-OMat-S v1.0.0, corrected to them), in the DFT code, 4 runs (100 atoms): 174 to 215 s each on 8 vCPUs (AMD EPYC).", "PBEsol points that relax a cluster, in the DFT code, 2 runs (100 atoms): 211 to 408 s each on 8 vCPUs (AMD EPYC).", "PBEsol points that relax a cluster (first steps chosen on PET-OMat-S v1.0.0, corrected to them), in the DFT code (100 atoms): 170 s on 8 vCPUs (AMD EPYC).", "PBEsol points that relax a cluster (first steps chosen on PET-MAD-S v1.6.0, corrected to them), in the DFT code, 5 runs (100 atoms): 315 to 923 s each on 8 vCPUs (AMD EPYC).", "PBEsol points that relax a cluster, with the search for lower states, in the DFT code, 2 runs (100 atoms): 655 to 732 s each on 32 vCPUs (AMD EPYC, Intel Xeon).", "PBEsol points that relax a cluster, with the search for lower states (first steps chosen on PET-OMat-S v1.0.0, corrected to them), in the DFT code (100 atoms): 677 s on 32 vCPUs (AMD EPYC).", "PBEsol points that relax a cluster, with the search for lower states (first steps chosen on PET-MAD-S v1.6.0, corrected to them), in the DFT code (100 atoms): 1,958 s on 32 vCPUs (AMD EPYC).", "r²SCAN+rVV10 points that relax a cluster, with the search for lower states, in the DFT code (100 atoms): 6,102 s on 32 vCPUs (AMD EPYC).", "RPBE points that relax a cluster, with the search for lower states, in the DFT code, 2 runs (100 atoms): 1,221 to 1,697 s each on 32 vCPUs (AMD EPYC).", "PBEsol single points of a cluster lifted off its slab, with the search for lower states, in the DFT code, 2 runs (4 atoms): 46 to 119 s each on 8 vCPUs (AMD EPYC).", "r²SCAN+rVV10 points that relax a cluster, with the search for lower states (first steps chosen on PET-MAD-S v1.6.0, corrected to them), in the DFT code (100 atoms): 4,044 s on 32 vCPUs (AMD EPYC).", "RPBE points that relax a cluster, with the search for lower states (first steps chosen on PET-MAD-S v1.6.0, corrected to them), in the DFT code (100 atoms): 2,205 s on 32 vCPUs (AMD EPYC)."]}